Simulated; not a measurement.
{"series": "Adsorption of NHx on GaAs(100)-(2×2), ending in As dimers with one H each", "what_changes": "the number of H", "about": "These values are gathered from the members' own records, and the series may have further members that aren't given here. A pair of members is compared in the methods that have both. The methods disagree on it if two put it in opposite orders, each by more than any stated margin, and it's otherwise too close to tell if one is within that margin. Signs are counted likewise. A percentage is null where the mean size is within the margin. Agreement between methods doesn't show that they're right.", "quantities": [{"quantity": "adsorption energy, in eV", "methods_and_checks": ["Plane-wave PAW DFT, with one adsorbate in a periodic slab's cell. A learned potential proposed the poses, r²SCAN+rVV10 relaxed the best, and the other functionals took its lowest structure, which they relaxed again on metals and left as it was elsewhere, so another form may be lower in them. Each value is for the lowest structure found in which the adsorbate stays whole, counted from the clean slab and the free adsorbate, and is negative for binding. A member that reacted in every start, or in effect in its lowest structure, is missing. Reactions weren't searched for and no barrier was calculated, so a member with no remark on a lower product may be only metastable too. Members can also differ in their cell, as each one's coverage shows, and unlike surfaces in their slab's thickness and in how fully they're ended."], "members": [{"member": "N", "note": "0.8 per nm²; N bonded to the surface's As at 1.82 Å, with 2 As–Ga bonds of the slab opened, reaching below the outermost atoms; the search also met a lower product of a reaction, at -4.39 eV in r²SCAN+rVV10; its class is unchecked against measurements", "r²SCAN+rVV10": -3.74, "rev-vdW-DF2": -4.06, "RPBE-D3": -3.81, "HSE06-D3": -3.66, "ωB97M-V": -3.72}, {"member": "NH2", "note": "0.8 per nm²; N bonded to the surface's Ga at 2.12 Å; this state may have a partly filled band, so its energy may depend more than usual on the coverage; the search also met a lower product of a reaction, at -2.05 eV in r²SCAN+rVV10; its class is unchecked against measurements; its own record has a doubt", "r²SCAN+rVV10": -1.06, "rev-vdW-DF2": -1.45, "RPBE-D3": -1.18, "HSE06-D3": -0.83}, {"member": "NH3", "note": "0.8 per nm²; no bond to the surface; its class is unchecked against measurements", "r²SCAN+rVV10": -0.34, "rev-vdW-DF2": -0.28, "RPBE-D3": -0.3, "HSE06-D3": -0.36, "ωB97M-V": -0.38}], "agreement": {"margin": 0.05, "all methods": {"on_each_member's_sign": {"agree": 3, "disagree": 0}, "on_each_pair's_order": {"agree": 3, "disagree": 0}}, "rev-vdW-DF2 against r²SCAN+rVV10": {"on_each_member's_sign": {"agree": 3, "disagree": 0}, "on_each_pair's_order": {"agree": 3, "disagree": 0}, "mean_difference": -0.217, "mean_absolute_difference_as_percent_of_the_mean_size": 15.0, "mean_absolute_difference_in_changes_between_members_as_percent_of_their_mean_size": 13.2}, "RPBE-D3 against r²SCAN+rVV10": {"on_each_member's_sign": {"agree": 3, "disagree": 0}, "on_each_pair's_order": {"agree": 3, "disagree": 0}, "mean_difference": -0.05, "mean_absolute_difference_as_percent_of_the_mean_size": 4.5, "mean_absolute_difference_in_changes_between_members_as_percent_of_their_mean_size": 4.7}, "HSE06-D3 against r²SCAN+rVV10": {"on_each_member's_sign": {"agree": 3, "disagree": 0}, "on_each_pair's_order": {"agree": 3, "disagree": 0}, "mean_difference": 0.0967, "mean_absolute_difference_as_percent_of_the_mean_size": 6.4, "mean_absolute_difference_in_changes_between_members_as_percent_of_their_mean_size": 7.4}, "ωB97M-V against r²SCAN+rVV10": {"on_each_member's_sign": {"agree": 2, "disagree": 0}, "on_each_pair's_order": {"agree": 1, "disagree": 0}, "mean_difference": -0.01, "mean_absolute_difference_as_percent_of_the_mean_size": 1.5, "mean_absolute_difference_in_changes_between_members_as_percent_of_their_mean_size": 1.8}}}]}